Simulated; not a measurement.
{"formula": "Fr2LiGa3F12", "space_group": "R-3m", "property": "orbital make-up of the electronic states", "method": {"name": "r²SCAN, with Löwdin's projections of the states", "program": "our DFT code", "known_error": "In our tests on 61 crystals, our DFT code and VASP agreed within 0.05 eV on a centre and 1 point on a share nine times in ten, but another choice of orbitals often changes a share by 10 to 60% of itself, and typically moves a centre by 0.1 eV, or by 0.3 for an early metal's d and 0.7 for a metal's p."}, "notes": ["Our DFT code projects the states on free atoms' orbitals, made orthogonal by Löwdin's method, and our own script averages over energy, so counts and shares are approximate.", "A shell's centre is the mean energy of the middle 80% of its filled states, over all its element's atoms, and its marks are the means around their 10% and 90% points. Its count includes its share of the bonds, so a formally empty shell has one too.", "What a shell has below the lowest energy that is counted, as in the 2s bands of N, O and F, is left out, so its count can be short.", "Energies are from the valence-band top, and states are counted down to −12 eV, or −17 for Ga 4s. A shell may have gaps between its marks, so its centre is a mean and needn't be a level. Weight in a distant band can pull a mark far out, and the centre too.", "The shares of the highest filled and the lowest empty state are means over any states that are degenerate with them. Those within 0.3 eV can differ, since a flatter band nearby can outweigh that state.", "The values leave out spin–orbit coupling.", "The remaining notes are on the crystal's structure and ground state.", "Nearly all the compounds of Fr from which the hull is built are copies of like elements' compounds, so a missing competing phase is likelier than usual.", "The gap of a halide in r²SCAN is typically 25 to 35% too narrow, by our tests."], "caution": "Some of these results are doubtful; see the notes after them.", "values": {"filled_shells": {"Ga 4s": {"electrons_per_atom": 0.4, "centre_eV": -5.13, "lower_mark_eV": -5.8, "upper_mark_eV": -2.9}, "Ga 4p": {"electrons_per_atom": 0.6, "centre_eV": -3.15, "lower_mark_eV": -4.6, "upper_mark_eV": -1.5}, "F 2p": {"electrons_per_atom": 5.7, "centre_eV": -1.48, "lower_mark_eV": -4.0, "upper_mark_eV": -0.2}}, "shares_within_0.3_eV_of_the_valence_band_top_percent": {"F 2p": 97, "the rest": 3}, "shares_within_0.3_eV_of_the_conduction_band_bottom_percent": {"Ga 4s": 32, "F 2p": 10, "Ga 4p": 1, "the rest": 57}, "shares_of_the_highest_filled_state_percent": {"F 2p": 99, "the rest": 1}, "shares_of_the_lowest_empty_state_percent": {"Ga 4s": 31, "F 2p": 8, "the rest": 61}}, "structure": {"cell": {"a": 7.274, "c": 17.676}, "sites": [["Fr", "6c", 0, 0, 0.371], ["Li", "3a", 0, 0, 0], ["Ga", "9d", 0.5, 0, 0.5], ["F", "18h", 0.1273, 0.8727, 0.1868], ["F", "18h", 0.1332, 0.8668, 0.9337]], "relaxed_in": "r²SCAN", "starting_structure": "a guess, made by putting other elements into another crystal's structure, with its cell estimated from like compounds, by learned potentials and a fit to DFT's volumes"}, "ground_state": {"method": "r²SCAN", "program": "our DFT code", "energy_above_hull_meV_per_atom": 0, "magnetic_order": "none"}, "notes_on_the_results": {"notes": ["The rest of the states lies in shells that aren't named, such as most elements' outer s, or in no orbital, as between the atoms. At the conduction-band bottom it is so large that the named shells are a poor description. Most metals' empty p shells aren't projected on, so their neighbours' counts and shares take in part of that weight."]}, "run_times": {"this_property": ["Our DFT code, r²SCAN single point with density of states (18 atoms, 5×5×5 k-mesh, 10×10×10 k-mesh for the density of states): 28 s on 16 vCPUs (Intel Xeon)."]}}